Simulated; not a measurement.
{"formula": "SnNb3O6", "space_group": "P6_3/mcm", "property": "Bader charges", "method": {"name": "r²SCAN, with Bader's analysis of the density", "program": "our DFT code", "known_error": "In our tests on over 100 crystals, our DFT code's and VASP's mean charges of an element differed by 0.01 e in the median, and by about 0.3 e at most, in perchlorates, where our DFT code's match a calculation with all the electrons."}, "notes": ["A Bader charge is not an oxidation state: in a salt it's usually smaller, and in an alloy it also counts how the atoms share the space.", "Our own script averages the atoms' charges, and gives any maximum of the density on a bond between two like atoms of a non-metal or metalloid to those atoms.", "Electrons between the atoms, as in an electride, count as an atom's unless the density has a maximum there.", "The values leave out spin–orbit coupling."], "structure": {"cell": {"a": 5.088, "c": 12.616}, "sites": [["Sn", "2b", 0, 0, 0], ["Nb", "2a", 0, 0, 0.25], ["Nb", "4c", "1/3", "2/3", 0.25], ["O", "12k", 0.3296, 0, 0.1511]], "relaxed_in": "r²SCAN", "starting_structure": "a guess, made by putting other elements into a known structure and scaling its cell"}, "values": {"mean_charges_e": {"Sn": 1.52, "Nb": 1.96, "O": -1.23}, "mean_basin_volumes_Å3": {"Sn": 24.2, "Nb": 11.0, "O": 13.8}}, "ground_state": {"method": "r²SCAN", "program": "our DFT code", "energy_above_hull_meV_per_atom": 202, "magnetic_order": "none"}, "run_times": {"this_property": ["Our DFT code, r²SCAN single point with Bader charges (20 atoms, 400 k-points): 12 s on 16 vCPUs (AMD EPYC)."]}}